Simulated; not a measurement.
{"formula": "Zr5Mn7", "space_group": "P-1", "property": "orbital make-up of the electronic states", "method": {"name": "r²SCAN, with Löwdin's projections of the states", "program": "our DFT code", "known_error": "In our tests on 61 crystals, our DFT code and VASP agreed within 0.05 eV on a centre and 1 point on a share nine times in ten, but another choice of orbitals often changes a share by 10 to 60% of itself, and typically moves a centre by 0.1 eV, or by 0.3 for an early metal's d and 0.7 for a metal's p."}, "notes": ["Our DFT code projects the states on free atoms' orbitals, made orthogonal by Löwdin's method, and our own script averages over energy, so counts and shares are approximate.", "A shell's centre is the mean energy of the middle 80% of its filled states, over all its element's atoms, and its marks are the means around their 10% and 90% points. Its count includes its share of the bonds, so a formally empty shell has one too.", "Energies are from the Fermi level, and states are counted down to −12 eV, or −17 for Zr 4d. A shell may have gaps between its marks, so its centre is a mean and needn't be a level. Weight in a distant band can pull a mark far out, and the centre too.", "Densities of states are of both spins, and are converged to about 5%, except beside narrow peaks and in dips. Those at the Fermi level are averaged over about 0.1 eV, so beside a steep edge they take in its tail.", "The rest of the states lies in shells that aren't named, such as most elements' outer s, or in no orbital, as between the atoms. Most metals' empty p shells aren't projected on, so their neighbours' counts and shares take in part of that weight.", "The remaining notes are on the crystal's structure and ground state.", "A non-collinear magnetic order, of which none was calculated, may be lower.", "r²SCAN can give a metal moments that are too large, or that the real one lacks, and can choose the wrong order.", "r²SCAN's large moments on Mn made several metals' volumes over 5% too large in our tests."], "values": {"filled_shells": {"Zr 4d": {"electrons_per_atom": 3.3, "centre_eV": -1.57, "lower_mark_eV": -3.8, "upper_mark_eV": -0.3}, "Mn 3d": {"electrons_per_atom": 5.6, "centre_eV": -2.86, "lower_mark_eV": -3.9, "upper_mark_eV": -0.9}}, "states_at_the_fermi_level_per_eV_per_atom": 0.87, "mean_states_per_eV_per_atom_in_ranges_from_the_fermi_level": {"−1.5 to 0 eV": 1.07, "−0.3 to 0 eV": 1.01, "0 to 0.3 eV": 0.71, "0 to 1.5 eV": 1.07}, "shares_at_the_fermi_level_percent": {"Zr 4d": 44, "Mn 3d": 37, "the rest": 20}, "states_at_the_fermi_level_per_eV_per_atom_of_its_element": {"Zr 4d": 0.91, "Mn 3d": 0.54}}, "structure": {"cell": {"a": 5.267, "b": 5.303, "c": 8.7, "alpha": 89.6, "beta": 88.28, "gamma": 60.51}, "sites": [["Zr", "1a", 0, 0, 0], ["Zr", "2i", 0.3452, 0.3339, 0.9361], ["Zr", "2i", 0.3566, 0.3204, 0.564], ["Mn", "1b", 0, 0, 0.5], ["Mn", "2i", 0.1616, 0.6648, 0.2631], ["Mn", "2i", 0.166, 0.1898, 0.2577], ["Mn", "2i", 0.3435, 0.8259, 0.7404]], "relaxed_in": "r²SCAN", "starting_structure": "a guess, made by putting other elements into another crystal's structure, and relaxing or resizing it with learned potentials"}, "ground_state": {"method": "r²SCAN", "program": "our DFT code", "energy_above_hull_meV_per_atom": 47, "magnetic_order": "antiferromagnetic"}, "notes_on_the_results": {"notes": ["Within 1.5 eV of the Fermi level the density of states, per eV and atom and averaged over about 0.1 eV, is highest (1.36) at +0.90 eV. Within 1.5 eV of the Fermi level it is lowest (0.65) at +0.35 eV.", "The remaining notes are on the crystal's structure and ground state.", "The crystal's relaxation began in space group P-3m1 with 12 atoms in the primitive cell, and didn't keep that symmetry."]}, "run_times": {"this_property": ["Our DFT code, r²SCAN single point with density of states (24 atoms, 140 k-points, 832-point k-mesh for the density of states, spin-polarised): 5.3 min on 16 vCPUs (AMD EPYC)."]}}